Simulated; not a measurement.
{"property": "segregation of a dopant, solute or vacancy to a planar fault", "host": "GaN", "host_structure": "wurtzite", "fault": "inversion domain boundary of the type IDB* on (1 0 -1 0)", "guest": "S on a site of N, at a charge of +1", "series": ["Guests on sites of N at the inversion domain boundary of the type IDB* on (1 0 -1 0) in wurtzite GaN"], "definition": "A segregation energy is that of the cell with the guest at a site, less that with it at the reference, 7.4 Å from the fault's middle. A negative one means that the fault binds the guest. The two elements change places across the boundary, and one side is shifted by c/2, so that as built no like atoms bond. The cell has a uniform background of opposite charge, and no free carriers. The record is for this charge alone, which needn't be the stable one.", "method": "r²SCAN, with plane waves and PAW, in a fixed periodic cell of 288 sites, in which the faults lie 17 Å apart and the guest 9.6 Å from its images. The learned potential PET-MAD, which knows no charge, relaxed 24 starts, with the guest or its neighbours pushed off each site. r²SCAN relaxed every atom, from each ideal site, shaken and without symmetry. The plane waves faded out smoothly about a cutoff of 510 eV, with Gaussian smearing of 0.01 eV, and energies are taken to zero width. The k-mesh was 2×2×1, shifted off Γ. The DFT code's search for lower electronic states ran on each final structure, and included magnetic ones. HSE06 and PBEsol repeated the main sites as single points on r²SCAN's structures, at 480 and 480 eV. The structures were scaled by 1.000 for PBEsol, which brings the pure host to that functional's own volume. There is no spin–orbit coupling, and no vibration or temperature. Neighbours are listed out to 2.37 Å, or to 1.22 times the nearest one's distance if that is more.", "known_errors": "No segregation energy has been checked against a measurement. Wider or longer cells moved ten guests' energies by 0.003 eV (3%) on average, and at most by 0.019. A search with about three times the starts, and harder shakes, changed one of 32 cases drawn at random by over 0.01 eV: an interstitial H, by 0.08. None of those guests had a lone pair.", "segregation_energy_on_the_site_nearest_the_fault's_middle_eV": {"r2SCAN": 0.036, "HSE06": 0.051, "PBEsol": 0.023}, "agreement": "The methods agree on the sign. They span 0.028, or 76% of their mean size.", "lowest_site_near_the_fault": {"height_ang": -3.7, "segregation_energy_eV": {"r2SCAN": -0.068, "HSE06": -0.068, "PBEsol": -0.062}}, "sites": [{"height_ang": -0.97, "segregation_energy_eV": {"r2SCAN": 0.036, "HSE06": 0.051, "PBEsol": 0.023}, "r2SCAN": {"without_the_guest": {"neighbours_ang": "2 Ga at 1.925, 1 Ga at 1.948, 1 Ga at 1.982", "bader_charge_e": -1.68}, "neighbours_ang": "2 Ga at 2.225, 1 Ga at 2.255, 1 Ga at 2.333", "move_off_the_site_ang": 0.1, "bader_charge_e": -1.08, "gap_on_a_mesh_that_misses_the_band_edges_eV": 3.0}}, {"height_ang": -1.87, "segregation_energy_eV": {"r2SCAN": 0.206, "HSE06": 0.213, "PBEsol": 0.198}, "r2SCAN": {"without_the_guest": {"neighbours_ang": "2 Ga at 1.928, 1 Ga at 1.945, 1 Ga at 1.953", "bader_charge_e": -1.67}, "neighbours_ang": "2 Ga at 2.226, 1 Ga at 2.259, 1 Ga at 2.271", "move_off_the_site_ang": 0.03, "bader_charge_e": -1.05, "gap_on_a_mesh_that_misses_the_band_edges_eV": 3.01}}, {"height_ang": -3.7, "segregation_energy_eV": {"r2SCAN": -0.068, "HSE06": -0.068, "PBEsol": -0.062}, "r2SCAN": {"without_the_guest": {"neighbours_ang": "2 Ga at 1.944, 1 Ga at 1.950, 1 Ga at 1.955", "bader_charge_e": -1.67}, "neighbours_ang": "2 Ga at 2.246, 1 Ga at 2.265, 1 Ga at 2.279", "move_off_the_site_ang": 0.03, "bader_charge_e": -1.06, "gap_on_a_mesh_that_misses_the_band_edges_eV": 3.01}}, {"height_ang": -4.62, "segregation_energy_eV": {"r2SCAN": 0.018}, "r2SCAN": {"without_the_guest": {"neighbours_ang": "3 Ga at 1.945, 1 Ga at 1.955", "bader_charge_e": -1.67}, "neighbours_ang": "2 Ga at 2.245, 1 Ga at 2.260, 1 Ga at 2.268", "move_off_the_site_ang": 0.02, "bader_charge_e": -1.06, "gap_on_a_mesh_that_misses_the_band_edges_eV": 3.02}}, {"height_ang": -6.46, "segregation_energy_eV": {"r2SCAN": -0.011}, "r2SCAN": {"without_the_guest": {"neighbours_ang": "3 Ga at 1.946, 1 Ga at 1.953", "bader_charge_e": -1.67}, "neighbours_ang": "2 Ga at 2.247, 1 Ga at 2.261, 1 Ga at 2.268", "move_off_the_site_ang": 0.02, "bader_charge_e": -1.06, "gap_on_a_mesh_that_misses_the_band_edges_eV": 3.03}}, {"height_ang": -7.37, "role": "the reference", "stands_at_eV": 0.0, "r2SCAN": {"without_the_guest": {"neighbours_ang": "3 Ga at 1.945, 1 Ga at 1.954", "bader_charge_e": -1.67}, "neighbours_ang": "2 Ga at 2.246, 1 Ga at 2.259, 1 Ga at 2.268", "move_off_the_site_ang": 0.02, "bader_charge_e": -1.06, "gap_on_a_mesh_that_misses_the_band_edges_eV": 3.03}}], "clean_fault_r2SCAN": {"energy_mJ_per_m2": 323, "expansion_along_the_normal_ang": 0.044, "volume_for_each_site_ang3": 11.41}, "perfect_crystal_r2SCAN": {"space_group": "P6_3mc (186)", "unstrained_cell_to_which_the_indices_refer": {"a_ang": 3.184, "b_ang": 3.184, "c_ang": 5.184, "alpha": 90.0, "beta": 90.0, "gamma": 120.0}, "bulk_modulus_at_fixed_shape_and_sites_GPa": 197, "unstrained_gap_eV": 2.37}, "structures_r2SCAN": {"about": "The atoms are those nearest the guest, in Å from it, with z along the fault's normal.", "cell_ang": [[9.551, 0.0, 0.0], [0.0, 10.369, 0.0], [0.0, 0.0, 33.174]], "at_a_height_of_-0.97_ang": ["S 0.000 0.000 0.000", "Ga -1.838 -0.651 -1.072", "Ga 1.838 -0.651 -1.072", "Ga 0.000 0.280 2.237", "Ga 0.000 2.333 0.039", "N 0.000 2.213 1.973", "Ga 0.000 -3.104 -0.051", "N -1.624 -2.548 -0.964", "N 1.624 -2.548 -0.964", "N 3.215 0.100 -0.018", "N -3.215 0.100 -0.018", "N -1.619 0.090 -2.814", "N 1.619 0.089 -2.814", "N -1.601 2.729 -0.919", "N 1.601 2.729 -0.919", "N 1.619 -0.446 2.885", "N -1.620 -0.446 2.885", "N 0.000 -3.016 1.897"], "at_the_reference": ["S 0.000 0.000 0.000", "Ga 1.817 -0.760 1.081", "Ga -1.817 -0.760 1.081", "Ga 0.000 -0.762 -2.127", "Ga 0.000 2.268 0.011", "N 3.212 -0.018 0.010", "N -3.212 -0.018 0.010", "N 0.000 2.626 -1.865", "N 1.620 2.628 0.954", "N -1.620 2.628 0.954", "Ga 0.000 -3.234 0.010", "N 1.618 -0.020 -2.808", "N -1.618 -0.020 -2.809", "N 0.000 -2.661 -1.864", "N 1.619 -0.017 2.825", "N 1.617 -2.661 0.954", "N -1.617 -2.661 0.954", "N -1.619 -0.017 2.825"]}, "run_times": ["r²SCAN relaxation of the perfect crystal, in the DFT code (4 atoms): 12 s on 8 vCPUs (AMD EPYC).", "a search of a boundary's structures on the learned potential PET-MAD (48 atoms): 48 s on 16 vCPUs (AMD EPYC).", "r²SCAN relaxation of a fault, with single points of it and of the perfect crystal, in the DFT code (48 atoms): 442 s on 16 vCPUs (AMD EPYC).", "a search of a guest's sites and forms on the learned potential PET-MAD (288 atoms): 212 s on 16 vCPUs (AMD EPYC).", "r²SCAN runs of the wide cell without a guest, in the DFT code, 2 runs (288 atoms): 70 to 311 s each on 16 vCPUs (AMD EPYC, Intel Xeon).", "r²SCAN relaxation and single point of a guest at one site, in the DFT code, 6 runs (288 atoms): 737 to 2,466 s each on 16 vCPUs (AMD EPYC, Intel Xeon).", "HSE06 single points on r²SCAN's structures, in the DFT code (288 atoms): 3,777 s on 32 vCPUs (AMD EPYC).", "PBEsol search for the perfect crystal's volume, in the DFT code (4 atoms): 4 s on 8 vCPUs (AMD EPYC).", "PBEsol single points on r²SCAN's structures, in the DFT code, 4 runs (288 atoms): 349 to 577 s each on 16 vCPUs (AMD EPYC 9755, Intel Xeon 6975P-C)."]}